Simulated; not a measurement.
{"what": "One Ar atom of 15 eV hits fluorinated monoclinic HfO₂(-111), with 18.3 F per nm², along the normal, as an ion from a plasma would", "aimed_at": "a point 0.1 Å from the highest atom, which is F", "series": "Other records change one of the energy, the projectile, the angle, the aim and the surface.", "method": "Born–Oppenheimer dynamics on r²SCAN forces from plane-wave PAW DFT in VASP, at a cutoff of 400 eV, with the PAW files F_GW_new, Hf_sv_GW, O_GW_new and Ar_GW, the Γ point, Gaussian smearing of 0.08 eV and no dipole correction. Our script moved the atoms by velocity Verlet, with a varying time step. The slab was relaxed in r²SCAN, to forces of 0.04 eV/Å, and starts at rest, with no thermal or zero-point motion. The Ar arrives as a neutral atom with 15 eV far from the surface, and stands for an ion that has been neutralised on its way in. The atoms at the slab's back are on weak springs, with friction and a mass of at least 16 daltons, so that they take up the shock as a deep solid would. Atoms over 4.6 Å to the side of the first contact have a weaker friction, which takes up what would have spread sideways, unless the projectile has touched them or they're off their sites. Spin-polarised states are tried as atoms come loose. They're also tried every 70 steps while a bond is broken. If a trial's state is lower, and the atom or group that gains the moment is loose, that gets the difference back as motion, having been pulled back by too high a state. Otherwise the difference is lost. Whatever comes clear of the slab is taken out of the cell, and its energy is corrected for the rest of its way by calculating it and the slab apart. The run ends 60 fs after the last atom had 1 eV or was on its way out, or at a limit of time or steps. It goes on for up to 510 fs after the hardest collision while a halogen, or a projectile heavier than He, is driven in and most of the energy is potential, since it may then rebound. If a bond has changed, an atom other than H is over 2 Å from its place, or the slab has gained or lost an atom, it's then relaxed with its back held, which is a sudden quench.", "surface": "The slab was cut from the bulk crystal, with 3 trilayers, of which the lowest is held. Some of the top layer's O were each exchanged for two F, at places that were sought with the learned potential PET-MAD and ranked in r²SCAN+rVV10. That layer is an oxyfluoride, with about a quarter of the F below the surface. Its back has the same ending, which is held too. The cell is Hf₃₆O₄₈F₄₈, over 131 Å², and 10.8 Å thick. Here only 45 atoms count as its back, and the rest are free.", "known_errors": "This is one trajectory, and no yield or mean. The first collision changes smoothly with the aim and the energy, but what leaves and what damage stays can change wholly with a shift of a few tenths of an Å, as a real surface's vibrations would bring. The surface is undamaged, where one under a plasma is soon disordered. The electrons stay in their ground state, so an ion's neutralisation energy and any heating of the electrons are left out. The usual cells' sizes and frictions were tested with the learned potential NEP89 and a ZBL repulsion, on 780 impacts of Ar at 25 to 75 eV on 13 surfaces, against cells of about 800 to 1,500 atoms, which for the amorphous ones were wider but no deeper. The projectile's fate was the same in 97%, and the energy that it kept differed by a mean 0.4% of the impact's. Where either cell lost an atom off its top, both lost as many in about 70%. The counts of broken bonds differed by 28% of their mean. This sort of impact hasn't been checked against measurements.", "doubts": ["Some of these results are doubtful; see the notes after them."], "depths": "Depths count down from the host's top, which is the highest atom of its own elements in the slab at rest, outside any loose molecule, and are negative above that. Bonds are judged by distance.", "first_atoms_near_the_line_of_flight_in_r²SCAN": [{"atom": "F", "depth_Å": -1.78, "off_the_line_by_Å": 0.08, "bonded_to": "1 Hf", "its_shortest_bond_Å": 1.88, "Bader_charge_e": -0.63}, {"atom": "Hf", "depth_Å": 0.0, "off_the_line_by_Å": 0.69, "bonded_to": "3 O and 5 F", "its_shortest_bond_Å": 1.88, "Bader_charge_e": 2.75}, {"atom": "F", "depth_Å": 0.73, "off_the_line_by_Å": 1.37, "bonded_to": "3 Hf", "its_shortest_bond_Å": 2.18, "Bader_charge_e": -0.79}, {"atom": "O", "depth_Å": 1.71, "off_the_line_by_Å": 1.51, "bonded_to": "3 Hf", "its_shortest_bond_Å": 2.05, "Bader_charge_e": -1.29}], "outcome_in_r²SCAN": "The Ar is reflected, and keeps 0.50 eV (3.4% of its energy). Nothing else leaves within 177 fs. Once relaxed, atoms of the slab that have moved by over 1 Å: 2 F (the deepest began 0.7 Å beneath the host's top), of which 1 took a like atom's place. The furthest move is 2.65 Å. Bonds between its remaining atoms that are broken: 4 Hf–F and 1 Hf–O. New ones: 4 Hf–F and 1 Hf–O (2.18 to 2.41 Å).", "the_trajectory_in_r²SCAN": {"fs": 177, "steps": 76, "the_projectile's_greatest_depth_Å": -2.89, "its_closest_approaches_Å": {"F": 1.66, "Hf": 3.08}, "what_came_clear": [{"what": "Ar", "through": "the top", "clear_after_fs": 114, "kinetic_energy_far_away_eV": 0.5, "degrees_from_the_normal": 27, "turned_by_degrees": 153, "cost_of_the_rest_of_its_way_when_taken_out_eV": 0.02}], "greatest_kinetic_energy_of_one_of_the_slab's_atoms_eV": {"O": {"in_the_trajectory": 0.4, "from_a_head-on_collision_of_two_free_atoms": 12.25}, "Hf": {"in_the_trajectory": 3.27, "from_a_head-on_collision_of_two_free_atoms": 8.97}, "F": {"in_the_trajectory": 7.19, "from_a_head-on_collision_of_two_free_atoms": 13.11}}, "where_the_energy_is_at_the_end_eV": {"the_motion_of_all_that_left": 0.5, "the_motion_of_all_that_stayed": 5.5, "potential_energy": 7.42, "taken_up_by_friction": 1.93, "lost_by_the_total's_error": -0.36}, "some_steps": {"columns": ["fs", "the projectile's depth, Å", "its kinetic energy, eV", "its nearest atom, Å", "the slab's kinetic energy, eV", "the potential energy, eV"], "rows": [[1.3, -5.02, 15.0, "F 3.24", 0.0, 0.0], [8.9, -4.37, 14.86, "F 2.59", 0.0, 0.13], [16.7, -3.72, 13.04, "F 1.98", 0.1, 1.85], [26.3, -3.11, 3.86, "F 1.67", 3.05, 8.09], [28.7, -3.02, 2.12, "F 1.71", 3.25, 9.74], [69.6, -3.3, 0.55, "F 3.16", 7.33, 7.28], [108.1, -3.86, 0.53, "F 3.67", 5.86, 8.19], [150.1, null, null, null, 5.0, 8.44]]}}, "the_hardest_collision": {"about": "The step with the greatest force on the projectile, before anything had left. Its potential energy counts from the slab at rest and the projectile far away, and is a single point in each method on r²SCAN's structures.", "fs": 26.3, "depth_Å": -3.11, "nearest_atom": "F", "distance_Å": 1.67, "r²SCAN_force_eV_per_Å": 20.6, "the_projectile's_kinetic_energy_eV": 3.86, "potential_energy_eV": {"r²SCAN": 8.09, "r²SCAN+rVV10": 7.98, "PBEsol": 7.75, "RPBE": 8.54}, "the_methods'_spread": "0.79 eV, which is 5% of the impact's energy"}, "afterwards": {"about": "The slab was relaxed in r²SCAN to forces of 0.06 eV/Å, which can leave a few tenths of an eV of strain. The lasting energy is that of this slab, and of each atom or group that was taken out, relaxed and at rest, over the untouched slab's and the free projectile's. The other methods' are single points on r²SCAN's structures.", "lasting_energy_eV (negative is downhill)": {"r²SCAN": 1.35, "r²SCAN+rVV10": 1.35, "PBEsol": 1.32, "RPBE": 1.3}, "methods_on_its_sign": "they agree", "starting_places_with_no_like_atom_within_1_Å": "1 F", "the_furthest_moves_of_over_1_Å": ["F from -0.07 -0.04 1.78 to 1.07 1.25 -0.24", "F from 0.90 1.03 -0.73 to 0.93 0.05 -2.21"]}, "starting_structure": {"about": "36 atoms at and beneath the first contact, relaxed in r²SCAN. All places are in Cartesian Å, with x and y from the aim, and z from the host's top. The line of flight crosses x = y = 0 at z = 1.78.", "cell": [[11.87, 0.0, 0.0], [-4.945, 11.033, 0.0], [0.0, 0.0, 24.8]], "r²SCAN_gap_on_these_k-points_eV": 5.22, "atoms": ["F -0.07 -0.04 1.78", "F 2.78 0.57 1.19", "F -3.48 -3.10 1.19", "F 1.16 2.67 0.96", "F 0.50 -4.69 0.96", "F -2.52 -0.50 0.89", "F 1.35 -1.73 0.64", "F -4.25 1.95 0.64", "F -1.35 1.63 0.33", "F 4.25 -2.04 0.33", "Hf -0.41 -0.56 0.00", "O -1.24 -2.39 -0.09", "Hf 2.93 1.73 -0.30", "Hf -3.33 -1.95 -0.29", "Hf -0.16 3.09 -0.48", "Hf -0.82 -4.26 -0.48", "F 0.90 1.03 -0.73", "Hf 2.49 -2.10 -0.98", "Hf -3.12 1.58 -0.98", "F 1.18 -3.81 -1.08", "F 1.84 3.54 -1.08", "F -4.43 -0.13 -1.09", "O 3.37 -0.24 -1.21", "O -2.23 3.44 -1.21", "O -1.97 -0.15 -1.43", "O 0.74 -1.31 -1.71", "O -0.16 2.68 -2.42", "O 2.65 1.72 -2.73", "O -3.62 -1.96 -2.73", "O -2.83 1.67 -3.07", "O 2.78 -2.01 -3.08", "Hf -2.33 -0.39 -3.55", "O -1.23 -2.18 -3.54", "Hf 0.72 -1.55 -3.77", "O -0.39 0.24 -3.78", "Hf 0.91 1.79 -3.97"]}, "notes_on_the_results": {"doubts": ["The total energy rose by up to 0.36 eV (2% of the impact's energy)."]}, "run_times": ["r²SCAN relaxation in VASP (132 atoms): 1,731 s on 32 vCPUs (AMD EPYC).", "single points of a free atom or molecule in VASP, in several spin states (r²SCAN) (1 atoms): 32 s on 16 vCPUs (AMD EPYC).", "a leg of a r²SCAN trajectory in VASP, 2 runs (133 atoms): 3,436 to 7,280 s each on 32 vCPUs (AMD EPYC).", "single points in VASP (r²SCAN, r²SCAN+rVV10, PBEsol, RPBE), 3 runs (132 to 133 atoms): 383 to 438 s each on 32 vCPUs (AMD EPYC).", "single points of a free atom or molecule in VASP, in several spin states (r²SCAN, r²SCAN+rVV10, PBEsol, RPBE) (1 atoms): 54 s on 16 vCPUs (AMD EPYC).", "r²SCAN relaxation in VASP, after an impact (132 atoms): 3,370 s on 32 vCPUs (AMD EPYC).", "r²SCAN single point in VASP, with Bader's charges by critic2 (132 atoms): 262 s on 32 vCPUs (AMD EPYC)."]}